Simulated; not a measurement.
{"material": "P6₃/mmc GaSe(0001) on P2₁ Te₂O₅(001)", "family": "junctions of semiconductors and insulators", "design": {"substrate": "Te2O5", "film": "GaSe P6_3/mmc", "fit": 1}, "method": "One abrupt interface between two stoichiometric slabs in vacuum, at 0 K, with the film strained to the substrate. Indices are on the axes of each space group's standard setting. Each crystal was relaxed beforehand in r²SCAN+rVV10 in VASP. The learned potential PET-MAD ranked its faces and endings, and with D3 chose the arrangement, and but for magnetic metals and some other magnets set the film's thinning and inner displacements and each slab's far face, which DFT holds as they are. r²SCAN+rVV10 in our DFT code (PAW, 480 eV, dipole correction) relaxed up to 6 Å on each side of the interface, and the same atoms of each slab alone, for up to three pairs of endings. The values are those of the pair with the highest work of separation less the cost of its two cuts, which is the potential's less what the bare slabs gain in DFT. Band edges are those of the unstrained bulk crystals in HSE06, plus any spin–orbit shift from r²SCAN in VASP, lined up by the atoms' potentials in each slab's middle, and followed to the interface along any field there.", "check_against_measurements": {"summary": "The valence offsets were compared with published measurements on 103 pairs, whatever face was measured, and the conduction offsets on 40, many of them derived from measured gaps. They were 0.91 and 0.93 eV off (root mean square). Half of the valence offsets were within 0.38 eV, but 19 missed by over 1 eV, and the worst by 3.9 eV. Sorted afterwards, those with a face that is said to be made neutral by a partly filled plane, or with a warning of a field, did no better than predicting no change, and those with a gap of over 6 eV were about 1.2 eV off. The work and the dipole are unchecked. About a fifth of the library was added after this comparison: most of its magnets, ordered alloys and semimetals, every crystal of over 24 atoms, and those with Pr, Nd or a noble gas.", "properties": {"valence offset": {"bar": "missed, with a mean error in a change of 0.92 eV, against a bar of 0.35 and 1.76 for predicting no change", "least_change_taken_as_resolved": "0.95 eV"}, "conduction offset": {"bar": "missed, with a mean error in a change of 0.70 eV, against a bar of 0.35 and 1.42 for predicting no change", "least_change_taken_as_resolved": "0.95 eV"}}}, "warnings": ["Nothing tests how far the two crystals would react in time, or whether this interface could be grown. Other faces, endings or oxygen contents can give very different values."], "caution": "Some of these results are doubtful; see the notes after them.", "substrate": {"formula": "Te2O5", "space_group": "P2_1", "lattice_lengths_A": [5.371, 4.681, 7.903], "face": "(001)", "cells_in_the_ending": 1, "outer_planes_before_relaxing": "O, Te at 0.8 Å, O₂ at 2.1 Å, O₂ at 3.0 Å (the cut goes through a plane of O₂, and leaves it partly filled, with O)", "on_the_relaxed_bare_face": "each element's outermost atom lies at a depth of 0.0 Å for O and 0.8 Å for Te", "hse06_gap_eV": 3.33, "r2scan_rvv10_gap_without_spin_orbit_coupling_eV": 2.56, "spin_orbit_coupling_included": true, "bare_ionisation_energy_eV": 8.28, "bare_electron_affinity_eV": 4.95}, "film": {"formula": "GaSe", "space_group": "P6_3/mmc", "lattice_lengths_A": [3.757, 3.757, 16.024], "face": "(0001)", "cells_in_the_ending": 1, "outer_planes_before_relaxing": "Se, Ga at 1.2 Å", "on_the_relaxed_bare_face": "each element's outermost atom lies at a depth of 0.0 Å for Se and 1.2 Å for Ga", "note": "The lattice lengths are the unstrained crystal's, and the bare levels the strained film's.", "hse06_gap_eV": 1.79, "r2scan_rvv10_gap_without_spin_orbit_coupling_eV": 1.41, "spin_orbit_coupling_included": true, "bare_ionisation_energy_eV": 5.32, "bare_electron_affinity_eV": 3.53}, "fit": "9 cells of GaSe(0001) on 4 of Te₂O₅(001), with [2-1-10] along [100], in 100.6 Å² and 276 atoms; the film is strained by −4.1% and −4.7% in the plane and +2.1% along its normal", "values": {"valence_offset_eV": 2.95, "conduction_offset_eV": 1.41, "work_of_separation_J_per_m2": 0.18, "shortest_distance_across_A": 2.86, "interface_dipole_eV": -0.01, "alignment": "staggered (type II), with the lower conduction edge in Te₂O₅ and the higher valence edge in GaSe"}, "standard_errors": {}, "definitions": {"valence_offset_eV": "The film's valence edge less the substrate's.", "conduction_offset_eV": "The film's conduction edge less the substrate's.", "work_of_separation_J_per_m2": "The energy to part the interface into two relaxed slabs, with the film still strained.", "shortest_distance_across_A": "The shortest distance between an atom of the substrate and one of the film.", "interface_dipole_eV": "How far joining raises the film's levels against the substrate's, from where a common vacuum level puts them."}, "search": ["the learned potential PET-MAD, with D3's dispersion, relaxed 32 placings, and has a work of separation of 0.28 J/m² for this one", "Te₂O₅ ends, before relaxing and in one cell of its face, in O, Te at 0.8 Å, O₂ at 2.1 Å, O₂ at 3.0 Å (the cut goes through a plane of O₂, and leaves it partly filled, with O)", "GaSe ends, before relaxing and in one cell of its face, in Se, Ga at 1.2 Å"], "other_endings": [], "bonding": "shortest distance across 2.86 Å (Se–O, the film's atom first); contacts within 1.17 times their covalent radii and 0.7 Å of both atoms' shortest: none", "structure": {"cell_A": [[0.0, 10.741, 0.0], [-9.362, -5.371, 0.0], [0.0, 0.0, 60.48]], "symbols": "O Te O O O O Te Te O O O O Te O O Te O O O O Te Te O O O O Te O O Te O O O O Te Te O O O O Te O O Te O O O O Te Te O O O O Te O O Te O O O O Te Te O O O O Te O O Te O O O O Te Te O O O O Te O O Te O O O O Te Te O O O O Te O O Te O O O O Te Te O O O O Te O O Te O O O O Te Te O O O O Te O O Te O O O O Te Te O O O O Te O O Te O O O O Te Te O O O O Te O O Te O O O O Te Te O O O O Te O Se Ga Ga Se Se Ga Ga Se Se Ga Ga Se Se Ga Ga Se Se Ga Ga Se Se Ga Ga Se Se Ga Ga Se Se Ga Ga Se Se Ga Ga Se Se Ga Ga Se Se Ga Ga Se Se Ga Ga Se Se Ga Ga Se Se Ga Ga Se Se Ga Ga Se Se Ga Ga Se Se Ga Ga Se Se Ga Ga Se Se Ga Ga Se Se Ga Ga Se Se Ga Ga Se Se Ga Ga Se Se Ga Ga Se Se Ga Ga Se Se Ga Ga Se Se Ga Ga Se Se Ga Ga Se", "substrate_atoms": 168, "positions_from_the_learned_potential_A": [[-2.92, 0.84, 6.76], [-4.41, 1.3, 7.64], [-3.73, 2.68, 8.87], [-4.26, 5.3, 9.02], [-1.68, 1.24, 9.84], [-1.61, 3.91, 9.88], [-2.85, 2.62, 10.55], [-0.53, 5.28, 10.7], [-3.95, 3.98, 11.37], [-4.0, 1.3, 11.4], [-1.89, 2.54, 12.21], [-1.36, 5.24, 12.39], [-2.33, 1.25, 13.57], [-0.69, 1.57, 14.41], [-3.03, 2.97, 14.51], [-4.67, 3.29, 15.34], [-3.7, 4.67, 16.52], [-4.24, 2.01, 16.71], [-1.62, 3.3, 17.51], [-1.63, 0.62, 17.54], [-2.85, 4.66, 18.18], [-0.5, 1.94, 18.37], [-3.97, 0.62, 19.0], [-3.96, 3.31, 19.04], [-1.9, 4.59, 19.84], [-1.36, 1.94, 20.02], [-2.33, 3.32, 21.2], [-0.69, 3.63, 22.04], [-3.03, 5.04, 22.13], [-4.67, 5.35, 22.97], [-3.7, 1.35, 24.22], [-4.24, 4.04, 24.32], [-1.74, 5.23, 25.23], [-1.54, 2.53, 25.26], [-2.87, 1.29, 25.9], [-0.51, 3.96, 26.05], [-3.91, 2.74, 26.69], [-4.1, 0.01, 26.72], [-2.01, 1.21, 27.64], [-1.27, 3.88, 27.77], [-2.3, -0.26, 28.89], [-0.99, 0.23, 30.03], [-2.92, 6.21, 6.76], [-4.41, 6.67, 7.64], [-3.73, 8.05, 8.87], [-4.26, -0.07, 9.02], [-1.68, 6.61, 9.84], [-1.61, 9.28, 9.88], [-2.85, 7.99, 10.55], [-0.53, -0.09, 10.7], [-3.95, -1.39, 11.37], [-4.0, 6.67, 11.4], [-1.89, 7.91, 12.21], [-1.36, -0.13, 12.39], [-2.33, 6.62, 13.57], [-0.69, 6.94, 14.41], [-3.03, 8.34, 14.51], [-4.67, -2.08, 15.34], [-3.7, -0.7, 16.52], [-4.24, 7.38, 16.71], [-1.62, 8.67, 17.51], [-1.63, 5.99, 17.54], [-2.85, -0.71, 18.18], [-0.5, 7.31, 18.37], [-3.97, 5.99, 19.0], [-3.96, -2.06, 19.04], [-1.9, -0.78, 19.84], [-1.36, 7.31, 20.02], [-2.33, 8.69, 21.2], [-0.69, 9.0, 22.04], [-3.03, -0.33, 22.13], [-4.67, -0.02, 22.97], [-3.69, 6.72, 24.2], [-4.24, -1.32, 24.33], [-1.72, -0.14, 25.23], [-1.53, 7.9, 25.28], [-2.88, 6.67, 25.9], [-0.49, 9.34, 26.04], [-3.91, 8.11, 26.69], [-4.16, 5.39, 26.66], [-2.12, 6.52, 27.67], [-1.31, 9.22, 27.75], [-2.6, 4.97, 28.8], [-1.58, 5.53, 30.17], [-7.6, 6.21, 6.76], [-9.09, -4.07, 7.64], [-8.41, -2.69, 8.87], [-8.94, -0.07, 9.02], [-6.36, 6.61, 9.84], [-6.29, -1.46, 9.88], [-7.53, -2.75, 10.55], [-5.21, -0.09, 10.7], [-8.63, -1.39, 11.37], [-8.69, -4.07, 11.4], [-6.57, -2.83, 12.21], [-6.04, -0.13, 12.39], [-7.01, 6.62, 13.57], [-5.37, 6.94, 14.41], [-7.71, -2.4, 14.51], [-9.35, -2.08, 15.34], [-8.38, -0.7, 16.52], [-8.92, -3.36, 16.71], [-6.3, -2.07, 17.51], [-6.31, 5.99, 17.54], [-7.53, -0.71, 18.18], [-5.19, 7.31, 18.37], [-8.65, -4.75, 19.0], [-8.64, -2.06, 19.04], [-6.58, -0.78, 19.84], [-6.04, -3.43, 20.02], [-7.01, -2.05, 21.2], [-5.37, -1.74, 22.04], [-7.71, -0.33, 22.13], [-9.35, -0.02, 22.97], [-8.41, -4.01, 24.19], [-8.94, -1.3, 24.36], [-6.41, -0.14, 25.18], [-6.24, -2.83, 25.19], [-7.56, -4.07, 25.86], [-5.2, -1.42, 25.99], [-8.54, -2.64, 26.68], [-8.73, 5.4, 26.76], [-6.56, 6.67, 27.53], [-6.07, -1.48, 27.7], [-6.55, 5.34, 28.9], [-4.94, 5.8, 29.62], [-7.6, 0.84, 6.76], [-9.09, 1.3, 7.64], [-8.41, 2.68, 8.87], [-8.94, 5.3, 9.02], [-6.36, 1.24, 9.84], [-6.29, 3.91, 9.88], [-7.53, 2.62, 10.55], [-5.21, 5.28, 10.7], [-8.63, 3.98, 11.37], [-8.69, 1.3, 11.4], [-6.57, 2.54, 12.21], [-6.04, 5.24, 12.39], [-7.01, 1.25, 13.57], [-5.37, 1.57, 14.41], [-7.71, 2.97, 14.51], [-9.35, 3.29, 15.34], [-8.38, 4.67, 16.52], [-8.92, 2.01, 16.71], [-6.3, 3.3, 17.51], [-6.31, 0.62, 17.54], [-7.53, 4.66, 18.18], [-5.19, 1.94, 18.37], [-8.65, 0.62, 19.0], [-8.64, 3.31, 19.04], [-6.58, 4.59, 19.84], [-6.04, 1.94, 20.02], [-7.01, 3.32, 21.2], [-5.37, 3.63, 22.04], [-7.71, 5.04, 22.13], [-9.35, 5.35, 22.97], [-8.4, 1.36, 24.2], [-8.93, 4.07, 24.35], [-6.44, 5.22, 25.16], [-6.25, 2.53, 25.19], [-7.56, 1.29, 25.87], [-5.21, 3.94, 25.97], [-8.54, 2.73, 26.69], [-8.74, 0.03, 26.76], [-6.57, 1.28, 27.54], [-6.07, 3.9, 27.7], [-6.7, -0.09, 28.9], [-5.19, 0.34, 29.79], [-6.24, -1.69, 53.72], [-5.2, 7.26, 52.49], [-5.19, 7.26, 50.06], [-6.23, -1.69, 48.83], [-5.19, 7.26, 45.54], [-6.23, -1.69, 44.3], [-6.23, -1.69, 41.88], [-5.19, 7.26, 40.64], [-6.24, -1.69, 37.36], [-5.19, 7.26, 36.11], [-5.17, 7.26, 33.68], [-6.25, -1.7, 32.48], [-6.24, 1.89, 53.72], [-5.2, 0.1, 52.49], [-5.19, 0.1, 50.06], [-6.23, 1.89, 48.83], [-5.19, 0.1, 45.54], [-6.23, 1.89, 44.3], [-6.23, 1.89, 41.88], [-5.19, 0.1, 40.64], [-6.24, 1.89, 37.36], [-5.2, 0.1, 36.11], [-5.2, 0.1, 33.68], [-6.25, 1.9, 32.47], [-6.24, 5.47, 53.72], [-5.2, 3.68, 52.49], [-5.19, 3.68, 50.06], [-6.23, 5.47, 48.83], [-5.19, 3.68, 45.54], [-6.23, 5.47, 44.3], [-6.23, 5.47, 41.88], [-5.19, 3.68, 40.64], [-6.24, 5.47, 37.36], [-5.19, 3.67, 36.12], [-5.19, 3.67, 33.7], [-6.26, 5.47, 32.52], [-3.12, 0.1, 53.72], [-2.08, 9.05, 52.49], [-2.07, 9.05, 50.06], [-3.11, 0.1, 48.83], [-2.07, 9.05, 45.54], [-3.11, 0.1, 44.3], [-3.11, 0.1, 41.88], [-2.07, 9.05, 40.64], [-3.12, 0.1, 37.36], [-2.07, 9.05, 36.11], [-2.08, 9.03, 33.67], [-3.13, 0.1, 32.47], [-3.12, 3.68, 53.72], [-2.08, 1.89, 52.49], [-2.07, 1.89, 50.06], [-3.11, 3.68, 48.83], [-2.07, 1.89, 45.54], [-3.11, 3.68, 44.3], [-3.11, 3.68, 41.88], [-2.07, 1.89, 40.64], [-3.12, 3.68, 37.36], [-2.07, 1.89, 36.1], [-2.07, 1.89, 33.66], [-3.13, 3.68, 32.46], [-3.12, 7.26, 53.72], [-2.08, 5.47, 52.49], [-2.07, 5.47, 50.06], [-3.11, 7.26, 48.83], [-2.07, 5.47, 45.54], [-3.11, 7.26, 44.3], [-3.11, 7.26, 41.88], [-2.07, 5.47, 40.64], [-3.12, 7.26, 37.36], [-2.08, 5.47, 36.09], [-2.06, 5.48, 33.65], [-3.12, 7.25, 32.42], [-0.0, 1.89, 53.72], [-8.32, 5.47, 52.49], [-8.31, 5.47, 50.06], [-9.36, -3.48, 48.83], [-8.31, 5.47, 45.54], [-9.35, -3.48, 44.3], [-9.35, -3.48, 41.88], [-8.31, 5.47, 40.64], [-9.36, -3.48, 37.36], [-8.32, 5.47, 36.11], [-8.36, 5.47, 33.69], [-9.36, -3.47, 32.45], [-0.0, 5.47, 53.72], [-8.32, -1.69, 52.49], [-8.31, -1.69, 50.06], [-9.36, 0.1, 48.83], [-8.31, -1.69, 45.54], [-9.35, 0.1, 44.3], [-9.35, 0.1, 41.88], [-8.31, -1.69, 40.64], [-9.36, 0.1, 37.36], [-8.31, -1.7, 36.13], [-8.32, -1.7, 33.71], [-9.32, 0.1, 32.49], [-0.0, 9.05, 53.72], [-8.32, 1.89, 52.49], [-8.31, 1.89, 50.06], [-9.36, 3.68, 48.83], [-8.31, 1.89, 45.54], [-9.35, 3.68, 44.3], [-9.35, 3.68, 41.88], [-8.31, 1.89, 40.64], [-9.36, 3.68, 37.36], [-8.31, 1.89, 36.12], [-8.32, 1.9, 33.71], [-0.0, 9.04, 32.45]], "relaxed_positions_A": [[-2.92, 0.84, 6.76], [-4.41, 1.3, 7.64], [-3.73, 2.68, 8.87], [-4.26, 5.3, 9.02], [-1.68, 1.24, 9.84], [-1.61, 3.91, 9.88], [-2.85, 2.62, 10.55], [-0.53, 5.28, 10.7], [-3.95, 3.98, 11.37], [-4.0, 1.3, 11.4], [-1.89, 2.54, 12.21], [-1.36, 5.24, 12.39], [-2.33, 1.25, 13.57], [-0.69, 1.57, 14.41], [-3.03, 2.97, 14.51], [-4.67, 3.29, 15.34], [-3.7, 4.67, 16.52], [-4.24, 2.01, 16.71], [-1.62, 3.3, 17.51], [-1.63, 0.62, 17.54], [-2.85, 4.66, 18.18], [-0.5, 1.94, 18.37], [-3.97, 0.62, 19.0], [-3.96, 3.31, 19.04], [-1.9, 4.59, 19.84], [-1.36, 1.94, 20.02], [-2.33, 3.32, 21.2], [-0.69, 3.63, 22.04], [-3.03, 5.04, 22.13], [-4.67, 5.35, 22.97], [-3.72, 1.33, 24.21], [-4.27, 4.04, 24.31], [-1.67, 5.32, 25.18], [-1.66, 2.63, 25.21], [-2.88, 1.3, 25.88], [-0.52, 3.98, 26.01], [-4.0, 2.67, 26.66], [-4.03, -0.04, 26.69], [-1.98, 1.28, 27.57], [-1.34, 3.93, 27.69], [-2.03, -0.12, 28.92], [-0.5, 0.34, 29.71], [-2.92, 6.21, 6.76], [-4.41, 6.67, 7.64], [-3.73, 8.05, 8.87], [-4.26, -0.07, 9.02], [-1.68, 6.61, 9.84], [-1.61, 9.28, 9.88], [-2.85, 7.99, 10.55], [-0.53, -0.09, 10.7], [-3.95, -1.39, 11.37], [-4.0, 6.67, 11.4], [-1.89, 7.91, 12.21], [-1.36, -0.13, 12.39], [-2.33, 6.62, 13.57], [-0.69, 6.94, 14.41], [-3.03, 8.34, 14.51], [-4.67, -2.08, 15.34], [-3.7, -0.7, 16.52], [-4.24, 7.38, 16.71], [-1.62, 8.67, 17.51], [-1.63, 5.99, 17.54], [-2.85, -0.71, 18.18], [-0.5, 7.31, 18.37], [-3.97, 5.99, 19.0], [-3.96, -2.06, 19.04], [-1.9, -0.78, 19.84], [-1.36, 7.31, 20.02], [-2.33, 8.69, 21.2], [-0.69, 9.0, 22.04], [-3.03, -0.33, 22.13], [-4.67, -0.02, 22.97], [-3.72, 6.71, 24.19], [-4.26, -1.32, 24.32], [-1.66, -0.06, 25.18], [-1.64, 8.0, 25.21], [-2.88, 6.68, 25.86], [-0.51, 9.34, 25.99], [-4.01, 8.03, 26.65], [-4.06, 5.33, 26.65], [-2.07, 6.6, 27.59], [-1.41, 9.27, 27.64], [-2.42, 5.13, 28.84], [-1.19, 5.73, 29.98], [-7.6, 6.21, 6.76], [-9.09, -4.07, 7.64], [-8.41, -2.69, 8.87], [-8.94, -0.07, 9.02], [-6.36, 6.61, 9.84], [-6.29, -1.46, 9.88], [-7.53, -2.75, 10.55], [-5.21, -0.09, 10.7], [-8.63, -1.39, 11.37], [-8.69, -4.07, 11.4], [-6.57, -2.83, 12.21], [-6.04, -0.13, 12.39], [-7.01, 6.62, 13.57], [-5.37, 6.94, 14.41], [-7.71, -2.4, 14.51], [-9.35, -2.08, 15.34], [-8.38, -0.7, 16.52], [-8.92, -3.36, 16.71], [-6.3, -2.07, 17.51], [-6.31, 5.99, 17.54], [-7.53, -0.71, 18.18], [-5.19, 7.31, 18.37], [-8.65, -4.75, 19.0], [-8.64, -2.06, 19.04], [-6.58, -0.78, 19.84], [-6.04, -3.43, 20.02], [-7.01, -2.05, 21.2], [-5.37, -1.74, 22.04], [-7.71, -0.33, 22.13], [-9.35, -0.02, 22.97], [-8.41, -4.03, 24.18], [-8.95, -1.31, 24.33], [-6.34, -0.05, 25.16], [-6.34, -2.73, 25.18], [-7.57, -4.06, 25.85], [-5.21, -1.4, 25.97], [-8.67, -2.71, 26.65], [-8.69, 5.34, 26.7], [-6.61, 6.71, 27.52], [-6.1, -1.42, 27.65], [-6.54, 5.39, 28.91], [-4.94, 5.91, 29.53], [-7.6, 0.84, 6.76], [-9.09, 1.3, 7.64], [-8.41, 2.68, 8.87], [-8.94, 5.3, 9.02], [-6.36, 1.24, 9.84], [-6.29, 3.91, 9.88], [-7.53, 2.62, 10.55], [-5.21, 5.28, 10.7], [-8.63, 3.98, 11.37], [-8.69, 1.3, 11.4], [-6.57, 2.54, 12.21], [-6.04, 5.24, 12.39], [-7.01, 1.25, 13.57], [-5.37, 1.57, 14.41], [-7.71, 2.97, 14.51], [-9.35, 3.29, 15.34], [-8.38, 4.67, 16.52], [-8.92, 2.01, 16.71], [-6.3, 3.3, 17.51], [-6.31, 0.62, 17.54], [-7.53, 4.66, 18.18], [-5.19, 1.94, 18.37], [-8.65, 0.62, 19.0], [-8.64, 3.31, 19.04], [-6.58, 4.59, 19.84], [-6.04, 1.94, 20.02], [-7.01, 3.32, 21.2], [-5.37, 3.63, 22.04], [-7.71, 5.04, 22.13], [-9.35, 5.35, 22.97], [-8.4, 1.34, 24.19], [-8.94, 4.05, 24.32], [-6.36, 5.31, 25.16], [-6.35, 2.63, 25.18], [-7.57, 1.3, 25.86], [-5.22, 3.96, 25.96], [-8.67, 2.66, 26.66], [-8.69, -0.03, 26.71], [-6.6, 1.33, 27.53], [-6.09, 3.96, 27.66], [-6.58, -0.02, 28.91], [-5.0, 0.44, 29.61], [-6.2, -1.68, 53.74], [-5.16, 7.27, 52.51], [-5.15, 7.27, 50.08], [-6.2, -1.68, 48.85], [-5.15, 7.27, 45.56], [-6.2, -1.68, 44.32], [-6.2, -1.68, 41.9], [-5.15, 7.27, 40.66], [-6.2, -1.68, 37.38], [-5.16, 7.27, 36.14], [-5.13, 7.27, 33.71], [-6.2, -1.69, 32.47], [-6.2, 1.9, 53.74], [-5.16, 0.11, 52.51], [-5.15, 0.11, 50.08], [-6.2, 1.9, 48.85], [-5.15, 0.11, 45.56], [-6.2, 1.9, 44.32], [-6.2, 1.9, 41.9], [-5.15, 0.11, 40.66], [-6.2, 1.9, 37.38], [-5.16, 0.11, 36.13], [-5.16, 0.11, 33.7], [-6.21, 1.91, 32.48], [-6.2, 5.48, 53.74], [-5.16, 3.69, 52.51], [-5.15, 3.69, 50.08], [-6.2, 5.48, 48.85], [-5.15, 3.69, 45.56], [-6.2, 5.48, 44.32], [-6.2, 5.48, 41.9], [-5.15, 3.69, 40.66], [-6.2, 5.48, 37.38], [-5.15, 3.68, 36.15], [-5.14, 3.68, 33.72], [-6.22, 5.47, 32.53], [-3.08, 0.11, 53.74], [-2.04, 9.06, 52.51], [-2.03, 9.06, 50.08], [-3.08, 0.11, 48.85], [-2.03, 9.06, 45.56], [-3.08, 0.11, 44.32], [-3.08, 0.11, 41.9], [-2.03, 9.06, 40.66], [-3.08, 0.11, 37.38], [-2.04, 9.06, 36.14], [-2.03, 9.04, 33.71], [-3.07, 0.11, 32.49], [-3.08, 3.69, 53.74], [-2.04, 1.9, 52.51], [-2.03, 1.9, 50.08], [-3.08, 3.69, 48.85], [-2.03, 1.9, 45.56], [-3.08, 3.69, 44.32], [-3.08, 3.69, 41.9], [-2.03, 1.9, 40.66], [-3.08, 3.69, 37.38], [-2.04, 1.9, 36.14], [-2.02, 1.91, 33.71], [-3.08, 3.69, 32.47], [-3.08, 7.27, 53.74], [-2.04, 5.48, 52.51], [-2.03, 5.48, 50.08], [-3.08, 7.27, 48.85], [-2.03, 5.48, 45.56], [-3.08, 7.27, 44.32], [-3.08, 7.27, 41.9], [-2.03, 5.48, 40.66], [-3.08, 7.27, 37.38], [-2.04, 5.48, 36.13], [-2.02, 5.48, 33.69], [-3.08, 7.26, 32.46], [0.04, 1.9, 53.74], [-8.28, 5.48, 52.51], [-8.27, 5.48, 50.08], [-9.32, -3.47, 48.85], [-8.27, 5.48, 45.56], [-9.32, -3.47, 44.32], [-9.32, -3.47, 41.9], [-8.27, 5.48, 40.66], [-9.32, -3.47, 37.38], [-8.28, 5.48, 36.14], [-8.31, 5.48, 33.72], [-9.31, -3.46, 32.48], [0.04, 5.48, 53.74], [-8.28, -1.68, 52.51], [-8.27, -1.68, 50.08], [-9.32, 0.11, 48.85], [-8.27, -1.68, 45.56], [-9.32, 0.11, 44.32], [-9.32, 0.11, 41.9], [-8.27, -1.68, 40.66], [-9.32, 0.11, 37.38], [-8.27, -1.69, 36.15], [-8.27, -1.69, 33.75], [-9.28, 0.1, 32.53], [0.04, 9.06, 53.74], [-8.28, 1.9, 52.51], [-8.27, 1.9, 50.08], [-9.32, 3.69, 48.85], [-8.27, 1.9, 45.56], [-9.32, 3.69, 44.32], [-9.32, 3.69, 41.9], [-8.27, 1.9, 40.66], [-9.32, 3.69, 37.38], [-8.27, 1.9, 36.15], [-8.27, 1.91, 33.74], [0.04, 9.05, 32.48]], "largest_force_eV_per_A": 0.046}, "notes_on_the_results": {"warnings": ["Te₂O₅'s bare levels, and so the dipole, are those of its partly filled plane, and may be far from a real surface's. So may the line-up, where the crystals hardly bond."]}, "run_times": ["structure search with the learned potential PET-MAD and D3 (276 atoms): 1,193 s on 16 vCPUs (AMD EPYC).", "r²SCAN+rVV10 potentials and edges of a bulk crystal in our DFT code, 2 runs (8 to 14 atoms): 7 to 13 s each on 16 vCPUs (AMD EPYC, Intel Xeon).", "HSE06 band edges of a bulk crystal in our DFT code, 2 runs (8 to 14 atoms): 7 to 17 s each on 16 vCPUs (AMD EPYC).", "r²SCAN+rVV10 relaxation of a slab in our DFT code, 3 runs (108 to 276 atoms): 92 to 2,378 s each on 16 vCPUs (AMD EPYC).", "r²SCAN+rVV10 single point of a slab in our DFT code, 3 runs (108 to 276 atoms): 66 to 428 s each on 16 vCPUs (AMD EPYC)."]}